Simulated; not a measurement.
{"material": "P-3m1 HfS₂(0001) on P2₁2₁2₁ KAs(010)", "family": "junctions of semiconductors and insulators", "design": {"substrate": "KAs", "film": "HfS2", "fit": 1}, "method": "One abrupt interface between two stoichiometric slabs in vacuum, at 0 K, with the film strained to the substrate. Indices are on the axes of each space group's standard setting. Each crystal was relaxed beforehand in r²SCAN+rVV10 in VASP. The learned potential PET-MAD ranked its faces and endings, and with D3 chose the arrangement, and but for magnetic metals and some other magnets set the film's thinning and inner displacements and each slab's far face, which DFT holds as they are. r²SCAN+rVV10 in our DFT code (PAW, 480 eV, dipole correction) relaxed up to 6 Å on each side of the interface, and the same atoms of each slab alone, for up to three pairs of endings. The values are those of the pair with the highest work of separation less the cost of its two cuts, which is the potential's less what the bare slabs gain in DFT. Band edges are those of the unstrained bulk crystals in HSE06, plus any spin–orbit shift from r²SCAN in VASP, lined up by the atoms' potentials in each slab's middle, and followed to the interface along any field there.", "check_against_measurements": {"summary": "The valence offsets were compared with published measurements on 103 pairs, whatever face was measured, and the conduction offsets on 40, many of them derived from measured gaps. They were 0.91 and 0.93 eV off (root mean square). Half of the valence offsets were within 0.38 eV, but 19 missed by over 1 eV, and the worst by 3.9 eV. Sorted afterwards, those with a face that is said to be made neutral by a partly filled plane, or with a warning of a field, did no better than predicting no change, and those with a gap of over 6 eV were about 1.2 eV off. The work and the dipole are unchecked. About a fifth of the library was added after this comparison: most of its magnets, ordered alloys and semimetals, every crystal of over 24 atoms, and those with Pr, Nd or a noble gas.", "properties": {"valence offset": {"bar": "missed, with a mean error in a change of 0.92 eV, against a bar of 0.35 and 1.76 for predicting no change", "least_change_taken_as_resolved": "0.95 eV"}, "conduction offset": {"bar": "missed, with a mean error in a change of 0.70 eV, against a bar of 0.35 and 1.42 for predicting no change", "least_change_taken_as_resolved": "0.95 eV"}}}, "warnings": ["Nothing tests how far the two crystals would react in time, or whether this interface could be grown. Other faces, endings or oxygen contents can give very different values."], "caution": "Some of these results are doubtful; see the notes after them.", "substrate": {"formula": "KAs", "space_group": "P2_12_12_1", "lattice_lengths_A": [6.401, 6.633, 11.551], "face": "(010)", "cells_in_the_ending": 1, "outer_planes_before_relaxing": "K, As at 1.1 Å, KAs at 1.8 Å, KAs at 2.9 Å (the cut goes through a plane of K₂As, and leaves it partly filled, with K)", "on_the_relaxed_bare_face": "each element's outermost atom lies at a depth of 0.0 Å for K and 1.1 Å for As", "hse06_gap_eV": 1.35, "r2scan_rvv10_gap_without_spin_orbit_coupling_eV": 1.0, "spin_orbit_coupling_included": true, "bare_ionisation_energy_eV": 2.36, "bare_electron_affinity_eV": 1.01}, "film": {"formula": "HfS2", "space_group": "P-3m1", "lattice_lengths_A": [3.63, 3.63, 5.885], "face": "(0001)", "cells_in_the_ending": 1, "outer_planes_before_relaxing": "S, Hf at 1.4 Å, S at 2.9 Å", "on_the_relaxed_bare_face": "each element's outermost atom lies at a depth of 0.0 Å for S and 1.4 Å for Hf", "note": "The lattice lengths are the unstrained crystal's, and the bare levels the strained film's.", "hse06_gap_eV": 1.85, "r2scan_rvv10_gap_without_spin_orbit_coupling_eV": 1.33, "spin_orbit_coupling_included": true, "bare_ionisation_energy_eV": 6.82, "bare_electron_affinity_eV": 4.98}, "fit": "13 cells of HfS₂(0001) on 2 of KAs(010), with [2-750] along [100], in 147.9 Å² and 268 atoms; the film is strained by +1.9% and −2.2% in the plane and +0.4% along its normal", "values": {"valence_offset_eV": -1.37, "conduction_offset_eV": -0.87, "work_of_separation_J_per_m2": 0.44, "shortest_distance_across_A": 3.02, "interface_dipole_eV": 3.09, "alignment": "staggered (type II), with the lower conduction edge in HfS₂ and the higher valence edge in KAs"}, "standard_errors": {}, "definitions": {"valence_offset_eV": "The film's valence edge less the substrate's.", "conduction_offset_eV": "The film's conduction edge less the substrate's.", "work_of_separation_J_per_m2": "The energy to part the interface into two relaxed slabs, with the film still strained.", "shortest_distance_across_A": "The shortest distance between an atom of the substrate and one of the film.", "interface_dipole_eV": "How far joining raises the film's levels against the substrate's, from where a common vacuum level puts them."}, "search": ["the learned potential PET-MAD, with D3's dispersion, relaxed 32 placings, and has a work of separation of 0.56 J/m² for this one", "KAs ends, before relaxing and in one cell of its face, in K, As at 1.1 Å, KAs at 1.8 Å, KAs at 2.9 Å (the cut goes through a plane of K₂As, and leaves it partly filled, with K)", "HfS₂ ends, before relaxing and in one cell of its face, in S, Hf at 1.4 Å, S at 2.9 Å"], "other_endings": [], "bonding": "shortest distance across 3.02 Å (S–K, the film's atom first); contacts within 1.17 times their covalent radii and 0.7 Å of both atoms' shortest: S–K 8.1 per nm² at 3.02–3.57 Å", "structure": {"cell_A": [[-12.803, 0.0, 0.0], [-6.401, -11.551, 0.0], [0.0, 0.0, 60.48]], "symbols": "K As K As As K K As As K K As As K K As As K K As As K K As As K K As As K K As As K K As As K K As As K K As As K K As As K K As As K As K K As K As As K K As As K K As As K K As As K K As As K K As As K K As As K K As As K K As As K K As As K K As As K K As As K K As As K As K S Hf S S Hf S S Hf S S Hf S S Hf S S Hf S S Hf S S Hf S S Hf S S Hf S S Hf S S Hf S S Hf S S Hf S S Hf S S Hf S S Hf S S Hf S S Hf S S Hf S S Hf S S Hf S S Hf S S Hf S S Hf S S Hf S S Hf S S Hf S S Hf S S Hf S S Hf S S Hf S S Hf S S Hf S S Hf S S Hf S S Hf S S Hf S S Hf S S Hf S S Hf S S Hf S S Hf S S Hf S S Hf S S Hf S S Hf S S Hf S S Hf S S Hf S S Hf S S Hf S", "substrate_atoms": 112, "positions_from_the_learned_potential_A": [[-9.99, -5.19, 6.65], [-6.84, -5.48, 7.72], [-8.27, -8.36, 8.44], [-11.6, -7.15, 8.62], [-8.42, -4.5, 9.42], [-11.71, -3.45, 9.73], [-8.93, -0.99, 9.92], [-10.03, -6.2, 10.27], [-12.19, -0.41, 10.97], [-6.95, -6.75, 11.41], [-10.7, -9.14, 11.51], [-7.49, -10.28, 11.76], [-10.7, -1.32, 12.73], [-7.49, -2.48, 12.9], [-10.22, -4.81, 13.2], [-9.01, -11.17, 13.5], [-7.0, -5.4, 14.33], [-12.18, -10.59, 14.63], [-8.52, -8.25, 14.93], [-11.71, -7.09, 15.09], [-8.51, -4.46, 16.06], [-11.72, -3.3, 16.22], [-8.98, -0.96, 16.51], [-10.2, -6.15, 16.81], [-12.21, -0.38, 17.65], [-7.02, -6.74, 17.95], [-10.69, -9.07, 18.25], [-7.49, -10.24, 18.41], [-10.69, -1.31, 19.37], [-7.49, -2.48, 19.53], [-10.22, -4.81, 19.83], [-9.01, -11.17, 20.13], [-7.0, -5.4, 20.97], [-12.18, -10.59, 21.27], [-8.52, -8.25, 21.56], [-11.71, -7.09, 21.72], [-8.51, -4.46, 22.69], [-11.72, -3.3, 22.85], [-8.98, -0.96, 23.15], [-10.2, -6.15, 23.45], [-12.21, -0.38, 24.28], [-7.02, -6.74, 24.58], [-10.73, -9.09, 24.91], [-7.51, -10.27, 25.07], [-10.68, -1.3, 25.95], [-7.4, -2.44, 26.46], [-10.27, -4.71, 26.62], [-9.0, -11.2, 26.78], [-6.97, -5.42, 27.59], [-12.12, -10.72, 28.11], [-8.56, -8.19, 27.78], [-11.76, -7.27, 28.07], [-8.54, -4.93, 29.41], [-12.18, -3.85, 30.75], [-10.25, -6.58, 29.92], [-6.69, -7.49, 30.93], [-3.58, -5.19, 6.65], [-13.24, -5.48, 7.72], [-14.68, -8.36, 8.44], [-5.2, -7.15, 8.62], [-14.82, -4.5, 9.42], [-5.31, -3.45, 9.73], [-2.52, -0.99, 9.92], [-3.63, -6.2, 10.27], [-5.79, -0.41, 10.97], [-13.35, -6.75, 11.41], [-17.1, -9.14, 11.51], [-13.89, -10.28, 11.76], [-4.3, -1.32, 12.73], [-13.89, -2.48, 12.9], [-3.82, -4.81, 13.2], [-15.41, -11.17, 13.5], [-13.4, -5.4, 14.33], [-18.58, -10.59, 14.63], [-14.92, -8.25, 14.93], [-5.31, -7.09, 15.09], [-14.91, -4.46, 16.06], [-5.31, -3.3, 16.22], [-2.58, -0.96, 16.51], [-3.79, -6.15, 16.81], [-5.81, -0.38, 17.65], [-13.42, -6.74, 17.95], [-17.09, -9.07, 18.25], [-13.89, -10.24, 18.41], [-4.29, -1.31, 19.37], [-13.89, -2.48, 19.53], [-3.82, -4.81, 19.83], [-15.41, -11.17, 20.13], [-13.4, -5.4, 20.97], [-18.58, -10.59, 21.27], [-14.92, -8.25, 21.56], [-5.31, -7.09, 21.72], [-14.91, -4.46, 22.69], [-5.31, -3.3, 22.85], [-2.58, -0.96, 23.15], [-3.79, -6.15, 23.45], [-5.81, -0.38, 24.28], [-13.42, -6.74, 24.58], [-17.14, -9.1, 24.86], [-13.9, -10.27, 25.05], [-4.29, -1.28, 25.98], [-13.84, -2.45, 26.4], [-3.93, -4.69, 26.52], [-15.41, -11.2, 26.76], [-13.31, -5.39, 27.56], [-18.48, -10.72, 28.05], [-14.87, -8.19, 27.61], [-5.37, -7.31, 27.86], [-15.03, -4.88, 29.23], [-5.39, -3.97, 30.75], [-3.81, -6.68, 29.68], [-13.55, -7.37, 30.99], [-11.06, -10.19, 53.83], [-13.05, -9.59, 52.39], [-11.59, -8.09, 50.95], [-11.11, -10.15, 47.95], [-13.09, -9.55, 46.51], [-11.63, -8.05, 45.07], [-11.11, -10.15, 42.04], [-13.09, -9.55, 40.6], [-11.63, -8.05, 39.16], [-11.21, -10.13, 36.18], [-13.16, -9.5, 34.74], [-11.67, -7.98, 33.33], [-10.08, -6.64, 53.83], [-12.06, -6.04, 52.39], [-10.6, -4.54, 50.95], [-10.13, -6.6, 47.95], [-12.11, -5.99, 46.51], [-10.65, -4.5, 45.07], [-10.13, -6.6, 42.04], [-12.11, -5.99, 40.6], [-10.65, -4.5, 39.16], [-10.2, -6.55, 36.24], [-12.17, -5.94, 34.83], [-10.69, -4.46, 33.35], [-9.09, -3.09, 53.83], [-11.08, -2.48, 52.39], [-9.62, -0.99, 50.95], [-9.14, -3.04, 47.95], [-11.12, -2.44, 46.51], [-9.66, -0.95, 45.07], [-9.14, -3.04, 42.04], [-11.12, -2.44, 40.6], [-9.66, -0.95, 39.16], [-9.2, -2.94, 36.19], [-11.19, -2.37, 34.76], [-9.74, -0.91, 33.25], [-7.62, -9.31, 53.83], [-9.6, -8.7, 52.39], [-8.14, -7.21, 50.95], [-7.67, -9.26, 47.95], [-9.65, -8.66, 46.51], [-8.18, -7.17, 45.07], [-7.67, -9.26, 42.04], [-9.65, -8.66, 40.6], [-8.18, -7.17, 39.16], [-7.72, -9.25, 36.2], [-9.72, -8.62, 34.81], [-8.29, -7.09, 33.39], [-6.63, -5.75, 53.83], [-8.62, -5.15, 52.39], [-7.15, -3.65, 50.95], [-6.68, -5.71, 47.95], [-8.66, -5.1, 46.51], [-7.2, -3.61, 45.07], [-6.68, -5.71, 42.04], [-8.66, -5.1, 40.6], [-7.2, -3.61, 39.16], [-6.73, -5.65, 36.24], [-8.73, -5.03, 34.84], [-7.27, -3.59, 33.31], [-5.65, -2.2, 53.83], [-7.63, -1.6, 52.39], [-6.17, -0.1, 50.95], [-5.7, -2.15, 47.95], [-7.68, -1.55, 46.51], [-6.21, -0.06, 45.07], [-5.7, -2.15, 42.04], [-7.68, -1.55, 40.6], [-6.21, -0.06, 39.16], [-5.76, -2.07, 36.16], [-7.74, -1.48, 34.71], [-12.68, -11.54, 33.23], [-16.97, -8.42, 53.83], [-6.16, -7.82, 52.39], [-4.69, -6.32, 50.95], [-17.02, -8.37, 47.95], [-6.2, -7.77, 46.51], [-4.74, -6.28, 45.07], [-17.02, -8.37, 42.04], [-6.2, -7.77, 40.6], [-4.74, -6.28, 39.16], [-17.07, -8.34, 36.16], [-6.28, -7.71, 34.83], [-4.84, -6.21, 33.32], [-3.19, -4.86, 53.83], [-5.17, -4.26, 52.39], [-3.71, -2.76, 50.95], [-3.23, -4.82, 47.95], [-5.22, -4.22, 46.51], [-3.75, -2.72, 45.07], [-3.23, -4.82, 42.04], [-5.22, -4.22, 40.6], [-3.75, -2.72, 39.16], [-3.28, -4.77, 36.17], [-5.29, -4.14, 34.81], [-3.83, -2.69, 33.27], [-2.2, -1.31, 53.83], [-4.19, -0.71, 52.39], [-9.12, -10.76, 50.95], [-2.25, -1.27, 47.95], [-4.23, -0.66, 46.51], [-9.17, -10.72, 45.07], [-2.25, -1.27, 42.04], [-4.23, -0.66, 40.6], [-9.17, -10.72, 39.16], [-2.32, -1.21, 36.13], [-4.31, -0.6, 34.71], [-9.25, -10.63, 33.28], [-13.53, -7.53, 53.83], [-15.51, -6.93, 52.39], [-14.05, -5.43, 50.95], [-13.58, -7.49, 47.95], [-15.56, -6.88, 46.51], [-14.09, -5.39, 45.07], [-13.58, -7.49, 42.04], [-15.56, -6.88, 40.6], [-14.09, -5.39, 39.16], [-13.66, -7.45, 36.18], [-15.63, -6.83, 34.75], [-14.14, -5.33, 33.29], [-12.54, -3.97, 53.83], [-14.53, -3.37, 52.39], [-13.06, -1.87, 50.95], [-12.59, -3.93, 47.95], [-14.57, -3.33, 46.51], [-13.11, -1.83, 45.07], [-12.59, -3.93, 42.04], [-14.57, -3.33, 40.6], [-13.11, -1.83, 39.16], [-12.67, -3.85, 36.18], [-1.83, -3.26, 34.74], [-13.17, -1.79, 33.24], [-11.56, -0.42, 53.83], [-7.14, -11.37, 52.39], [-5.68, -9.87, 50.95], [-11.61, -0.38, 47.95], [-7.18, -11.32, 46.51], [-5.72, -9.83, 45.07], [-11.61, -0.38, 42.04], [-7.18, -11.32, 40.6], [-5.72, -9.83, 39.16], [-11.68, -0.3, 36.13], [-7.26, -11.27, 34.7], [-5.81, -9.73, 33.25], [-14.51, -11.08, 53.83], [-16.5, -10.48, 52.39], [-15.03, -8.98, 50.95], [-14.56, -11.04, 47.95], [-16.54, -10.44, 46.51], [-15.08, -8.94, 45.07], [-14.56, -11.04, 42.04], [-16.54, -10.44, 40.6], [-15.08, -8.94, 39.16], [-14.65, -10.99, 36.13], [-16.61, -10.39, 34.68], [-15.15, -8.87, 33.25]], "relaxed_positions_A": [[-9.99, -5.19, 6.65], [-6.84, -5.48, 7.72], [-8.27, -8.36, 8.44], [-11.6, -7.15, 8.62], [-8.42, -4.5, 9.42], [-11.71, -3.45, 9.73], [-8.93, -0.99, 9.92], [-10.03, -6.2, 10.27], [-12.19, -0.41, 10.97], [-6.95, -6.75, 11.41], [-10.7, -9.14, 11.51], [-7.49, -10.28, 11.76], [-10.7, -1.32, 12.73], [-7.49, -2.48, 12.9], [-10.22, -4.81, 13.2], [-9.01, -11.17, 13.5], [-7.0, -5.4, 14.33], [-12.18, -10.59, 14.63], [-8.52, -8.25, 14.93], [-11.71, -7.09, 15.09], [-8.51, -4.46, 16.06], [-11.72, -3.3, 16.22], [-8.98, -0.96, 16.51], [-10.2, -6.15, 16.81], [-12.21, -0.38, 17.65], [-7.02, -6.74, 17.95], [-10.69, -9.07, 18.25], [-7.49, -10.24, 18.41], [-10.69, -1.31, 19.37], [-7.49, -2.48, 19.53], [-10.22, -4.81, 19.83], [-9.01, -11.17, 20.13], [-7.0, -5.4, 20.97], [-12.18, -10.59, 21.27], [-8.52, -8.25, 21.56], [-11.71, -7.09, 21.72], [-8.51, -4.46, 22.69], [-11.72, -3.3, 22.85], [-8.98, -0.96, 23.15], [-10.2, -6.15, 23.45], [-12.21, -0.38, 24.28], [-7.02, -6.74, 24.58], [-10.67, -9.13, 24.87], [-7.51, -10.28, 25.12], [-10.68, -1.34, 25.96], [-7.45, -2.44, 26.31], [-10.1, -4.7, 26.43], [-9.01, -11.26, 26.83], [-7.03, -5.43, 27.62], [-12.23, -10.93, 28.05], [-8.58, -8.28, 28.02], [-11.76, -7.61, 27.86], [-8.56, -5.14, 29.48], [-12.5, -3.57, 30.9], [-10.79, -6.16, 29.56], [-6.47, -7.56, 31.01], [-3.58, -5.19, 6.65], [-13.24, -5.48, 7.72], [-14.68, -8.36, 8.44], [-5.2, -7.15, 8.62], [-14.82, -4.5, 9.42], [-5.31, -3.45, 9.73], [-2.52, -0.99, 9.92], [-3.63, -6.2, 10.27], [-5.79, -0.41, 10.97], [-13.35, -6.75, 11.41], [-17.1, -9.14, 11.51], [-13.89, -10.28, 11.76], [-4.3, -1.32, 12.73], [-13.89, -2.48, 12.9], [-3.82, -4.81, 13.2], [-15.41, -11.17, 13.5], [-13.4, -5.4, 14.33], [-18.58, -10.59, 14.63], [-14.92, -8.25, 14.93], [-5.31, -7.09, 15.09], [-14.91, -4.46, 16.06], [-5.31, -3.3, 16.22], [-2.58, -0.96, 16.51], [-3.79, -6.15, 16.81], [-5.81, -0.38, 17.65], [-13.42, -6.74, 17.95], [-17.09, -9.07, 18.25], [-13.89, -10.24, 18.41], [-4.29, -1.31, 19.37], [-13.89, -2.48, 19.53], [-3.82, -4.81, 19.83], [-15.41, -11.17, 20.13], [-13.4, -5.4, 20.97], [-18.58, -10.59, 21.27], [-14.92, -8.25, 21.56], [-5.31, -7.09, 21.72], [-14.91, -4.46, 22.69], [-5.31, -3.3, 22.85], [-2.58, -0.96, 23.15], [-3.79, -6.15, 23.45], [-5.81, -0.38, 24.28], [-13.42, -6.74, 24.58], [-17.17, -9.11, 24.84], [-13.9, -10.26, 25.06], [-4.29, -1.33, 25.97], [-13.85, -2.52, 26.32], [-4.12, -4.63, 26.43], [-15.42, -11.22, 26.78], [-12.85, -5.41, 27.86], [-18.5, -10.78, 27.97], [-14.97, -8.13, 27.48], [-5.38, -7.29, 27.88], [-14.97, -4.86, 28.98], [-5.45, -3.84, 30.69], [-3.79, -6.54, 29.64], [-13.63, -7.38, 30.96], [-11.09, -10.14, 53.88], [-13.08, -9.54, 52.44], [-11.61, -8.04, 51.01], [-11.14, -10.1, 48.0], [-13.12, -9.5, 46.56], [-11.66, -8.01, 45.12], [-11.14, -10.1, 42.09], [-13.12, -9.5, 40.65], [-11.66, -8.01, 39.21], [-11.21, -10.08, 36.2], [-13.19, -9.46, 34.76], [-11.7, -7.95, 33.31], [-10.11, -6.59, 53.88], [-12.09, -5.99, 52.44], [-10.63, -4.49, 51.01], [-10.16, -6.55, 48.0], [-12.14, -5.94, 46.56], [-10.67, -4.45, 45.12], [-10.16, -6.55, 42.09], [-12.14, -5.94, 40.65], [-10.67, -4.45, 39.21], [-10.22, -6.5, 36.23], [-12.2, -5.89, 34.8], [-10.72, -4.41, 33.32], [-9.12, -3.04, 53.88], [-11.11, -2.43, 52.44], [-9.64, -0.94, 51.01], [-9.17, -2.99, 48.0], [-11.15, -2.39, 46.56], [-9.69, -0.9, 45.12], [-9.17, -2.99, 42.09], [-11.15, -2.39, 40.65], [-9.69, -0.9, 39.21], [-9.22, -2.92, 36.2], [-11.21, -2.33, 34.78], [-9.77, -0.85, 33.27], [-7.65, -9.26, 53.88], [-9.63, -8.65, 52.44], [-8.17, -7.16, 51.01], [-7.69, -9.21, 48.0], [-9.67, -8.61, 46.56], [-8.21, -7.12, 45.12], [-7.69, -9.21, 42.09], [-9.67, -8.61, 40.65], [-8.21, -7.12, 39.21], [-7.76, -9.19, 36.24], [-9.74, -8.57, 34.81], [-8.29, -7.06, 33.37], [-6.66, -5.7, 53.88], [-8.65, -5.1, 52.44], [-7.18, -3.6, 51.01], [-6.71, -5.66, 48.0], [-8.69, -5.05, 46.56], [-7.23, -3.56, 45.12], [-6.71, -5.66, 42.09], [-8.69, -5.05, 40.65], [-7.23, -3.56, 39.21], [-6.77, -5.59, 36.25], [-8.76, -5.0, 34.82], [-7.29, -3.53, 33.3], [-5.68, -2.15, 53.88], [-7.66, -1.55, 52.44], [-6.2, -0.05, 51.01], [-5.72, -2.1, 48.0], [-7.7, -1.5, 46.56], [-6.24, -0.01, 45.12], [-5.72, -2.1, 42.09], [-7.7, -1.5, 40.65], [-6.24, -0.01, 39.21], [-5.78, -2.03, 36.19], [-7.77, -1.44, 34.73], [-12.71, -11.5, 33.25], [-17.0, -8.37, 53.88], [-6.18, -7.77, 52.44], [-4.72, -6.27, 51.01], [-17.05, -8.32, 48.0], [-6.23, -7.72, 46.56], [-4.76, -6.23, 45.12], [-17.05, -8.32, 42.09], [-6.23, -7.72, 40.65], [-4.76, -6.23, 39.21], [-17.08, -8.29, 36.21], [-6.3, -7.66, 34.86], [-4.85, -6.17, 33.33], [-3.21, -4.81, 53.88], [-5.2, -4.21, 52.44], [-3.73, -2.71, 51.01], [-3.26, -4.77, 48.0], [-5.24, -4.17, 46.56], [-3.78, -2.67, 45.12], [-3.26, -4.77, 42.09], [-5.24, -4.17, 40.65], [-3.78, -2.67, 39.21], [-3.31, -4.72, 36.2], [-5.32, -4.1, 34.81], [-3.85, -2.64, 33.28], [-2.23, -1.26, 53.88], [-4.21, -0.66, 52.44], [-9.15, -10.71, 51.01], [-2.28, -1.22, 48.0], [-4.26, -0.61, 46.56], [-9.2, -10.67, 45.12], [-2.28, -1.22, 42.09], [-4.26, -0.61, 40.65], [-9.2, -10.67, 39.21], [-2.35, -1.17, 36.18], [-4.33, -0.55, 34.73], [-9.26, -10.59, 33.29], [-13.55, -7.48, 53.88], [-15.54, -6.88, 52.44], [-14.08, -5.38, 51.01], [-13.6, -7.44, 48.0], [-15.58, -6.83, 46.56], [-14.12, -5.34, 45.12], [-13.6, -7.44, 42.09], [-15.58, -6.83, 40.65], [-14.12, -5.34, 39.21], [-13.66, -7.4, 36.2], [-15.65, -6.79, 34.78], [-14.18, -5.28, 33.29], [-12.57, -3.92, 53.88], [-14.55, -3.32, 52.44], [-13.09, -1.82, 51.01], [-12.62, -3.88, 48.0], [-14.6, -3.28, 46.56], [-13.14, -1.79, 45.12], [-12.62, -3.88, 42.09], [-14.6, -3.28, 40.65], [-13.14, -1.79, 39.21], [-12.68, -3.82, 36.2], [-1.87, -3.22, 34.77], [-13.21, -1.72, 33.29], [-11.58, -0.37, 53.88], [-7.17, -11.32, 52.44], [-5.7, -9.82, 51.01], [-11.63, -0.33, 48.0], [-7.21, -11.27, 46.56], [-5.75, -9.78, 45.12], [-11.63, -0.33, 42.09], [-7.21, -11.27, 40.65], [-5.75, -9.78, 39.21], [-11.69, -0.27, 36.19], [-7.29, -11.21, 34.77], [-5.83, -9.7, 33.3], [-14.54, -11.03, 53.88], [-16.52, -10.43, 52.44], [-15.06, -8.93, 51.01], [-14.59, -10.99, 48.0], [-16.57, -10.39, 46.56], [-15.1, -8.89, 45.12], [-14.59, -10.99, 42.09], [-16.57, -10.39, 40.65], [-15.1, -8.89, 39.21], [-14.65, -10.95, 36.18], [-16.64, -10.35, 34.75], [-15.18, -8.84, 33.28]], "largest_force_eV_per_A": 0.027}, "notes_on_the_results": {"warnings": ["KAs's bare levels, and so the dipole, are those of its partly filled plane, and may be far from a real surface's. So may the line-up, where the crystals hardly bond.", "The joined cell has next to no gap in r²SCAN, so the offsets depend on how the states there are filled.", "The joined cell has rearranged, moving an atom of K in KAs by 1.6 Å, and another search could end elsewhere."]}, "run_times": ["structure search with the learned potential PET-MAD and D3 (268 atoms): 404 s on 16 vCPUs (AMD EPYC).", "r²SCAN+rVV10 potentials and edges of a bulk crystal in our DFT code, 2 runs (3 to 16 atoms): 5 to 16 s each on 16 vCPUs (AMD EPYC, Intel Xeon).", "HSE06 band edges of a bulk crystal in our DFT code, 2 runs (3 to 16 atoms): 8 to 13 s each on 16 vCPUs (AMD EPYC).", "r²SCAN+rVV10 relaxation of a slab in our DFT code (268 atoms): 2,766 s on 60 vCPUs (Intel Xeon).", "r²SCAN+rVV10 single point of a slab in our DFT code (268 atoms): 370 s on 60 vCPUs (Intel Xeon).", "r²SCAN+rVV10 relaxation of a slab in our DFT code, 2 runs (112 to 156 atoms): 150 to 178 s each on 16 vCPUs (Intel Xeon).", "r²SCAN+rVV10 single point of a slab in our DFT code, 2 runs (112 to 156 atoms): 178 to 267 s each on 16 vCPUs (Intel Xeon).", "r²SCAN+rVV10 relaxation of a slab in our DFT code, with no result as it stopped with an error, 2 runs: 609 to 966 s each on 16 vCPUs (Intel Xeon).", "r²SCAN+rVV10 single point of a slab in our DFT code, with no result as it stopped with an error, 2 runs: 631 to 703 s each on 16 vCPUs (Intel Xeon)."]}